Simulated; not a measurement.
{"material": "I-42d MgGeAs₂(001) on I4/mmm Ba₄Sb₂O(001)", "family": "junctions of semiconductors and insulators", "design": {"substrate": "Ba4Sb2O", "film": "MgGeAs2", "fit": 1}, "method": "One abrupt interface between two stoichiometric slabs in vacuum, at 0 K, with the film strained to the substrate. Indices are on the axes of each space group's standard setting. Each crystal was relaxed beforehand in r²SCAN+rVV10 in VASP. The learned potential PET-MAD ranked its faces and endings, and with D3 chose the arrangement, and but for magnetic metals and some other magnets set the film's thinning and inner displacements and each slab's far face, which DFT holds as they are. r²SCAN+rVV10 in our DFT code (PAW, 480 eV, dipole correction) relaxed up to 6 Å on each side of the interface, and the same atoms of each slab alone, for up to three pairs of endings. The values are those of the pair with the highest work of separation less the cost of its two cuts, which is the potential's less what the bare slabs gain in DFT. Band edges are those of the unstrained bulk crystals in HSE06, plus any spin–orbit shift from r²SCAN in VASP, lined up by the atoms' potentials in each slab's middle, and followed to the interface along any field there.", "check_against_measurements": {"summary": "The valence offsets were compared with published measurements on 103 pairs, whatever face was measured, and the conduction offsets on 40, many of them derived from measured gaps. They were 0.91 and 0.93 eV off (root mean square). Half of the valence offsets were within 0.38 eV, but 19 missed by over 1 eV, and the worst by 3.9 eV. Sorted afterwards, those with a face that is said to be made neutral by a partly filled plane, or with a warning of a field, did no better than predicting no change, and those with a gap of over 6 eV were about 1.2 eV off. The work and the dipole are unchecked. About a fifth of the library was added after this comparison: most of its magnets, ordered alloys and semimetals, every crystal of over 24 atoms, and those with Pr, Nd or a noble gas.", "properties": {"valence offset": {"bar": "missed, with a mean error in a change of 0.92 eV, against a bar of 0.35 and 1.76 for predicting no change", "least_change_taken_as_resolved": "0.95 eV"}, "conduction offset": {"bar": "missed, with a mean error in a change of 0.70 eV, against a bar of 0.35 and 1.42 for predicting no change", "least_change_taken_as_resolved": "0.95 eV"}}}, "known_limit": "Our DFT code often warns that a k-mesh, which is shifted off Γ, lacks the crystal's symmetry. For 107 bulk crystals with that warning, the HSE06 gaps were within 0.1 eV of VASP's. Its effect on the slabs is untested.", "warnings": ["Nothing tests how far the two crystals would react in time, or whether this interface could be grown. Other faces, endings or oxygen contents can give very different values."], "caution": "Some of these results are doubtful; see the notes after them.", "substrate": {"formula": "Ba4Sb2O", "space_group": "I4/mmm", "lattice_lengths_A": [5.251, 5.251, 18.231], "face": "(001)", "cells_in_the_ending": 1, "outer_planes_before_relaxing": "Ba, Sb at 0.6 Å", "on_the_relaxed_bare_face": "each element's outermost atom lies at a depth of 0.0 Å for Ba, 0.5 Å for Sb and 2.6 Å for O", "hse06_gap_eV": 0.96, "r2scan_rvv10_gap_without_spin_orbit_coupling_eV": 0.91, "spin_orbit_coupling_included": true, "bare_ionisation_energy_eV": 3.44, "bare_electron_affinity_eV": 2.49}, "film": {"formula": "MgGeAs2", "space_group": "I-42d", "lattice_lengths_A": [5.944, 5.944, 11.071], "face": "(001)", "cells_in_the_ending": 1, "outer_planes_before_relaxing": "As, MgGe at 1.4 Å, As₂ at 2.8 Å (the cut goes through a plane of As₂, and leaves it partly filled, with As)", "on_the_relaxed_bare_face": "each element's outermost atom lies at a depth of 0.0 Å for As, 1.0 Å for Ge and 1.3 Å for Mg", "note": "The lattice lengths are the unstrained crystal's, and the bare levels the strained film's.", "hse06_gap_eV": 1.51, "r2scan_rvv10_gap_without_spin_orbit_coupling_eV": 1.25, "spin_orbit_coupling_included": true, "bare_ionisation_energy_eV": 5.02, "bare_electron_affinity_eV": 3.51}, "fit": "4 cells of MgGeAs₂(001) on 5 of Ba₄Sb₂O(001), with [100] along [2-10], in 137.9 Å² and 233 atoms; the film is strained by −1.2% and −1.2% in the plane and +1.6% along its normal", "values": {"valence_offset_eV": -0.42, "conduction_offset_eV": 0.14, "work_of_separation_J_per_m2": 0.89, "shortest_distance_across_A": 2.62, "interface_dipole_eV": 1.16, "alignment": "between types I and II, as the two conduction edges are nearly level"}, "standard_errors": {}, "definitions": {"valence_offset_eV": "The film's valence edge less the substrate's.", "conduction_offset_eV": "The film's conduction edge less the substrate's.", "work_of_separation_J_per_m2": "The energy to part the interface into two relaxed slabs, with the film still strained.", "shortest_distance_across_A": "The shortest distance between an atom of the substrate and one of the film.", "interface_dipole_eV": "How far joining raises the film's levels against the substrate's, from where a common vacuum level puts them."}, "search": ["the learned potential PET-MAD, with D3's dispersion, relaxed 32 placings, and has a work of separation of 0.91 J/m² for this one", "Ba₄Sb₂O ends, before relaxing and in one cell of its face, in Ba, Sb at 0.6 Å", "MgGeAs₂ ends, before relaxing and in one cell of its face, in As, MgGe at 1.4 Å, As₂ at 2.8 Å (the cut goes through a plane of As₂, and leaves it partly filled, with As)"], "other_endings": [], "bonding": "shortest distance across 2.62 Å (As–Sb, the film's atom first); contacts within 1.17 times their covalent radii and 0.7 Å of both atoms' shortest: As–Sb 2.9 per nm² at 2.62–2.66 Å, Mg–Sb 1.5 per nm² at 2.91–3.04 Å, Ge–Ba 2.2 per nm² at 3.11–3.68 Å, As–Ba 7.3 per nm² at 3.21–3.84 Å, Mg–Ba 1.5 per nm² at 3.53–3.65 Å", "structure": {"cell_A": [[5.251, 10.503, 0.0], [-10.503, 5.251, 0.0], [0.0, 0.0, 61.44]], "symbols": "Ba Sb Ba Ba O Sb Ba Ba Sb Ba Ba O Sb Ba Ba Sb Ba Ba O Sb Ba Ba Sb Ba Ba O Sb Ba Ba Sb Ba Ba O Sb Ba Ba Sb Ba Ba O Sb Ba Ba Sb Ba Ba O Sb Ba Ba Sb Ba Ba O Sb Ba Ba Sb Ba Ba O Sb Ba Ba Sb Ba Ba O Sb Ba Ba Sb Ba Ba O Sb Ba Ba Sb Ba Ba O Sb Ba Ba Sb Ba Ba O Sb Ba Ba Sb Ba Ba O Sb Ba Ba Sb Ba Ba O Sb Ba As Mg Ge As As Mg Ge As As Mg Ge As As Mg Ge As As Mg Ge As As Mg Ge As As Mg Ge As As Mg Ge As As Mg Ge As As Mg Ge As As Mg Ge As As Mg Ge As As Mg Ge As As Mg Ge As As Mg Ge As As Mg Ge As As Mg Ge As As Mg Ge As As Mg Ge As As Mg Ge As As Mg Ge As As Mg Ge As As Mg Ge As As Mg Ge As As Mg Ge As As Mg Ge As As Mg Ge As As Mg Ge As As Mg Ge As As Mg Ge As As Mg Ge As As Mg Ge As", "substrate_atoms": 105, "positions_from_the_learned_potential_A": [[-0.0, 10.51, 6.59], [-2.62, 7.88, 7.15], [-2.63, 5.25, 9.57], [-5.25, 7.88, 9.57], [-5.25, 5.25, 9.22], [-2.63, 7.88, 12.21], [-5.25, 5.25, 12.81], [-2.63, 7.88, 15.71], [-0.0, 10.5, 16.31], [-5.25, 7.88, 18.82], [-2.63, 5.25, 18.82], [-2.63, 7.88, 18.82], [-5.25, 5.25, 21.32], [-2.63, 7.88, 21.92], [-0.0, 10.5, 24.82], [-2.63, 7.88, 25.42], [-2.52, 5.31, 28.17], [-5.26, 7.88, 27.89], [-5.25, 5.28, 28.25], [-2.56, 8.39, 30.69], [-5.3, 5.03, 30.94], [-5.25, 5.25, 6.59], [-2.62, 13.13, 7.15], [-2.63, 10.5, 9.57], [-5.25, 13.13, 9.57], [-5.25, 10.5, 9.22], [-2.63, 13.13, 12.21], [-5.25, 10.5, 12.81], [-2.63, 13.13, 15.71], [-5.25, 5.25, 16.31], [-5.25, 13.13, 18.82], [-2.63, 10.5, 18.82], [-2.63, 13.13, 18.82], [-5.25, 10.5, 21.32], [-2.63, 13.13, 21.92], [-5.25, 5.25, 24.82], [-2.63, 13.13, 25.42], [-2.6, 10.46, 27.78], [-5.23, 13.21, 27.97], [-5.27, 10.52, 28.06], [-2.49, 12.84, 30.24], [-5.26, 10.6, 30.82], [-5.25, 10.51, 6.59], [-7.88, 7.88, 7.15], [-7.88, 5.25, 9.57], [0.0, 2.63, 9.57], [-10.5, 5.25, 9.22], [-7.88, 7.88, 12.21], [-10.5, 5.25, 12.81], [-7.88, 7.88, 15.71], [-5.25, 10.5, 16.31], [-0.0, 2.63, 18.82], [-7.88, 5.25, 18.82], [-7.88, 7.88, 18.82], [-10.5, 5.25, 21.32], [-7.88, 7.88, 21.92], [-5.25, 10.5, 24.82], [-7.88, 7.88, 25.42], [-7.97, 5.26, 28.03], [-0.03, 2.65, 27.87], [-10.46, 5.27, 27.43], [-8.02, 8.14, 30.27], [-0.35, 1.14, 32.44], [-0.0, 0.0, 6.59], [2.63, 7.88, 7.15], [2.62, 5.25, 9.57], [0.0, 7.88, 9.57], [0.01, 5.25, 9.22], [2.63, 7.88, 12.21], [0.0, 5.25, 12.81], [2.63, 7.88, 15.71], [5.25, 10.5, 16.31], [0.0, 7.88, 18.82], [2.63, 5.25, 18.82], [2.63, 7.88, 18.82], [0.0, 5.25, 21.32], [2.63, 7.88, 21.92], [5.25, 10.5, 24.82], [2.63, 7.88, 25.42], [2.57, 5.32, 27.83], [0.01, 7.85, 28.02], [-0.02, 5.27, 27.45], [2.7, 7.94, 30.45], [1.11, 5.49, 32.22], [-0.0, 5.25, 6.59], [-2.62, 2.63, 7.15], [2.62, 10.5, 9.57], [-5.25, 2.63, 9.57], [0.01, 10.5, 9.22], [-2.63, 2.63, 12.21], [0.0, 10.5, 12.81], [-2.63, 2.63, 15.71], [-0.0, 5.25, 16.31], [-5.25, 2.63, 18.82], [2.63, 10.5, 18.82], [-2.63, 2.63, 18.82], [0.0, 10.5, 21.32], [-2.63, 2.63, 21.92], [-0.0, 5.25, 24.82], [-2.63, 2.63, 25.42], [2.68, 10.42, 27.82], [-0.01, 13.13, 27.75], [0.02, 10.45, 27.64], [-2.74, 2.38, 30.1], [0.18, 10.55, 31.08], [-2.29, 1.41, 54.85], [-0.76, 12.93, 53.53], [0.66, 8.08, 53.12], [-4.02, 2.85, 51.91], [2.57, 9.12, 52.05], [1.86, 11.19, 50.57], [-2.06, 9.96, 50.5], [-0.23, 10.65, 49.12], [-1.29, 1.34, 49.12], [0.55, 8.62, 47.72], [-0.76, 12.56, 47.72], [2.59, 9.4, 46.31], [-4.1, 2.59, 46.31], [-2.07, 9.93, 44.9], [1.87, 11.25, 44.91], [-1.54, 1.46, 43.5], [0.02, 10.53, 43.5], [-0.76, 12.56, 42.09], [0.56, 8.62, 42.09], [-3.98, 2.84, 40.69], [2.46, 9.16, 40.68], [1.87, 11.25, 39.28], [-2.07, 9.93, 39.28], [-0.2, 10.47, 37.9], [-1.26, 1.31, 37.9], [0.68, 8.69, 36.12], [-0.91, 12.34, 36.6], [2.9, 9.5, 34.78], [-4.06, 2.36, 35.66], [-2.79, 9.52, 33.49], [1.26, 11.18, 33.97], [-3.28, 2.72, 32.64], [0.33, 6.66, 54.85], [-3.39, 7.68, 53.53], [-1.96, 2.83, 53.12], [-1.4, 8.1, 51.91], [-0.06, 3.87, 52.05], [-0.77, 5.94, 50.57], [-4.68, 4.7, 50.5], [-2.85, 5.4, 49.12], [1.33, 6.59, 49.12], [-2.07, 3.37, 47.72], [-3.38, 7.31, 47.72], [-0.04, 4.15, 46.31], [-1.48, 7.84, 46.31], [-4.7, 4.68, 44.9], [-0.76, 6.0, 44.91], [1.09, 6.71, 43.5], [-2.6, 5.28, 43.5], [-3.38, 7.31, 42.09], [-2.07, 3.37, 42.09], [-1.35, 8.09, 40.69], [-0.16, 3.9, 40.68], [-0.76, 6.0, 39.28], [-4.7, 4.68, 39.28], [-2.85, 5.44, 37.88], [1.27, 6.77, 37.82], [-1.88, 3.42, 36.55], [-3.34, 7.43, 36.58], [-0.07, 4.13, 34.85], [-1.54, 7.78, 34.96], [-4.78, 4.42, 34.35], [-2.16, 5.59, 33.93], [-2.08, 5.88, 31.43], [-7.54, 4.03, 54.85], [4.49, 10.31, 53.53], [-4.59, 10.71, 53.12], [-9.27, 5.48, 51.91], [-2.68, 11.75, 52.05], [-3.39, 13.81, 50.57], [3.19, 7.33, 50.5], [-5.48, 13.28, 49.12], [-6.54, 3.96, 49.12], [-4.7, 11.25, 47.72], [4.49, 9.94, 47.72], [-2.67, 12.03, 46.31], [-9.35, 5.22, 46.31], [3.18, 7.31, 44.9], [-3.38, 13.87, 44.91], [-6.79, 4.09, 43.5], [-5.23, 13.15, 43.5], [4.49, 9.93, 42.09], [-4.7, 11.25, 42.09], [-9.23, 5.46, 40.69], [-2.79, 11.78, 40.68], [-3.38, 13.87, 39.28], [3.18, 7.31, 39.28], [-5.45, 13.25, 37.86], [-6.54, 3.84, 37.95], [-4.75, 11.34, 36.25], [4.63, 9.94, 36.48], [-2.6, 11.96, 34.86], [-9.16, 5.27, 35.12], [-6.52, 13.13, 33.04], [-2.4, 14.2, 33.85], [-4.06, 13.93, 32.06], [-4.92, 9.28, 54.85], [1.86, 5.06, 53.53], [-7.21, 5.46, 53.12], [-6.65, 10.73, 51.91], [-5.31, 6.5, 52.05], [-6.02, 8.56, 50.57], [0.57, 2.08, 50.5], [-8.1, 8.03, 49.12], [-3.92, 9.22, 49.12], [-7.32, 6.0, 47.72], [1.87, 4.68, 47.72], [-5.29, 6.78, 46.31], [-6.73, 10.47, 46.31], [0.55, 2.06, 44.9], [-6.01, 8.62, 44.91], [-4.16, 9.34, 43.5], [-7.86, 7.9, 43.5], [1.87, 4.68, 42.09], [-7.32, 6.0, 42.09], [-6.6, 10.71, 40.69], [-5.41, 6.53, 40.68], [-6.01, 8.62, 39.28], [0.55, 2.06, 39.28], [-8.15, 8.21, 37.78], [-3.97, 9.36, 37.86], [-7.27, 5.96, 36.78], [1.78, 4.96, 36.33], [-5.32, 6.89, 35.25], [-6.84, 10.73, 34.68], [-8.43, 7.79, 34.82], [-5.52, 8.81, 33.72], [-7.13, 7.28, 32.58]], "relaxed_positions_A": [[-0.0, 10.51, 6.59], [-2.62, 7.88, 7.15], [-2.63, 5.25, 9.57], [-5.25, 7.88, 9.57], [-5.25, 5.25, 9.22], [-2.63, 7.88, 12.21], [-5.25, 5.25, 12.81], [-2.63, 7.88, 15.71], [0.0, 10.5, 16.31], [-5.25, 7.88, 18.82], [-2.63, 5.25, 18.82], [-2.63, 7.88, 18.82], [-5.25, 5.25, 21.32], [-2.63, 7.88, 21.92], [0.0, 10.5, 24.82], [-2.63, 7.88, 25.42], [-2.51, 5.31, 28.17], [-5.26, 7.87, 27.88], [-5.24, 5.28, 28.23], [-2.57, 8.38, 30.71], [-5.32, 5.07, 30.93], [-5.25, 5.25, 6.59], [-2.62, 13.13, 7.15], [-2.63, 10.5, 9.57], [-5.25, 13.13, 9.57], [-5.25, 10.5, 9.22], [-2.63, 13.13, 12.21], [-5.25, 10.5, 12.81], [-2.63, 13.13, 15.71], [-5.25, 5.25, 16.31], [-5.25, 13.13, 18.82], [-2.63, 10.5, 18.82], [-2.63, 13.13, 18.82], [-5.25, 10.5, 21.32], [-2.63, 13.13, 21.92], [-5.25, 5.25, 24.82], [-2.63, 13.13, 25.42], [-2.59, 10.48, 27.77], [-5.24, 13.21, 27.96], [-5.27, 10.52, 28.06], [-2.5, 12.86, 30.23], [-5.27, 10.57, 30.8], [-5.25, 10.51, 6.59], [-7.88, 7.88, 7.15], [-7.88, 5.25, 9.57], [0.0, 2.63, 9.57], [-10.5, 5.25, 9.22], [-7.88, 7.88, 12.21], [-10.5, 5.25, 12.81], [-7.88, 7.88, 15.71], [-5.25, 10.5, 16.31], [0.0, 2.63, 18.82], [-7.88, 5.25, 18.82], [-7.88, 7.88, 18.82], [-10.5, 5.25, 21.32], [-7.88, 7.88, 21.92], [-5.25, 10.5, 24.82], [-7.88, 7.88, 25.42], [-7.98, 5.25, 28.03], [-0.04, 2.65, 27.85], [-10.47, 5.28, 27.41], [-8.04, 8.11, 30.26], [-0.33, 1.15, 32.45], [-0.0, 0.0, 6.59], [2.63, 7.88, 7.15], [2.62, 5.25, 9.57], [0.0, 7.88, 9.57], [0.01, 5.25, 9.22], [2.63, 7.88, 12.21], [0.0, 5.25, 12.81], [2.63, 7.88, 15.71], [5.25, 10.5, 16.31], [0.0, 7.88, 18.82], [2.63, 5.25, 18.82], [2.63, 7.88, 18.82], [0.0, 5.25, 21.32], [2.63, 7.88, 21.92], [5.25, 10.5, 24.82], [2.63, 7.88, 25.42], [2.56, 5.33, 27.82], [-0.0, 7.86, 28.03], [-0.02, 5.27, 27.43], [2.67, 7.93, 30.47], [1.07, 5.45, 32.18], [-0.0, 5.25, 6.59], [-2.62, 2.63, 7.15], [2.62, 10.5, 9.57], [-5.25, 2.63, 9.57], [0.01, 10.5, 9.22], [-2.63, 2.63, 12.21], [0.0, 10.5, 12.81], [-2.63, 2.63, 15.71], [0.0, 5.25, 16.31], [-5.25, 2.63, 18.82], [2.63, 10.5, 18.82], [-2.63, 2.63, 18.82], [0.0, 10.5, 21.32], [-2.63, 2.63, 21.92], [0.0, 5.25, 24.82], [-2.63, 2.63, 25.42], [2.67, 10.43, 27.83], [0.01, 13.13, 27.76], [0.02, 10.45, 27.59], [-2.71, 2.4, 30.12], [0.19, 10.6, 31.11], [-2.27, 1.4, 54.87], [-0.75, 12.92, 53.55], [0.68, 8.08, 53.14], [-4.0, 2.84, 51.93], [2.59, 9.12, 52.06], [1.88, 11.18, 50.59], [-2.04, 9.95, 50.51], [-0.21, 10.64, 49.14], [-1.27, 1.33, 49.14], [0.57, 8.61, 47.73], [-0.74, 12.55, 47.73], [2.6, 9.39, 46.32], [-4.08, 2.58, 46.32], [-2.05, 9.93, 44.92], [1.89, 11.24, 44.92], [-1.52, 1.46, 43.51], [0.04, 10.52, 43.51], [-0.74, 12.55, 42.1], [0.57, 8.61, 42.11], [-3.96, 2.83, 40.7], [2.48, 9.15, 40.7], [1.89, 11.24, 39.29], [-2.05, 9.93, 39.29], [-0.18, 10.48, 37.92], [-1.25, 1.32, 37.91], [0.68, 8.71, 36.14], [-0.9, 12.33, 36.61], [2.9, 9.5, 34.82], [-4.04, 2.34, 35.69], [-2.8, 9.51, 33.52], [1.26, 11.18, 33.97], [-3.24, 2.76, 32.67], [0.35, 6.65, 54.87], [-3.37, 7.67, 53.55], [-1.94, 2.82, 53.14], [-1.38, 8.09, 51.93], [-0.04, 3.87, 52.06], [-0.75, 5.93, 50.59], [-4.66, 4.7, 50.51], [-2.83, 5.39, 49.14], [1.35, 6.58, 49.14], [-2.05, 3.36, 47.73], [-3.36, 7.3, 47.73], [-0.02, 4.14, 46.32], [-1.46, 7.84, 46.32], [-4.68, 4.68, 44.92], [-0.74, 5.99, 44.92], [1.11, 6.71, 43.51], [-2.59, 5.27, 43.51], [-3.37, 7.3, 42.1], [-2.05, 3.36, 42.11], [-1.33, 8.08, 40.7], [-0.14, 3.9, 40.7], [-0.74, 5.99, 39.29], [-4.68, 4.68, 39.29], [-2.83, 5.45, 37.9], [1.28, 6.78, 37.84], [-1.89, 3.42, 36.56], [-3.32, 7.43, 36.58], [-0.09, 4.13, 34.87], [-1.52, 7.79, 34.96], [-4.83, 4.38, 34.36], [-2.17, 5.59, 33.94], [-2.1, 5.85, 31.43], [-7.52, 4.02, 54.87], [4.5, 10.3, 53.55], [-4.57, 10.7, 53.14], [-9.26, 5.47, 51.93], [-2.66, 11.74, 52.06], [-3.38, 13.81, 50.59], [3.21, 7.32, 50.51], [-5.46, 13.27, 49.14], [-6.52, 3.96, 49.14], [-4.68, 11.24, 47.73], [4.51, 9.93, 47.73], [-2.65, 12.02, 46.32], [-9.33, 5.21, 46.32], [3.2, 7.3, 44.92], [-3.37, 13.87, 44.92], [-6.77, 4.08, 43.51], [-5.21, 13.15, 43.51], [4.51, 9.93, 42.1], [-4.68, 11.24, 42.11], [-9.21, 5.46, 40.7], [-2.77, 11.77, 40.7], [-3.37, 13.87, 39.29], [3.2, 7.3, 39.29], [-5.43, 13.25, 37.89], [-6.53, 3.83, 37.97], [-4.73, 11.33, 36.29], [4.65, 9.95, 36.49], [-2.6, 11.95, 34.88], [-9.13, 5.26, 35.16], [-6.54, 13.12, 33.07], [-2.41, 14.18, 33.85], [-4.09, 13.9, 32.07], [-4.9, 9.27, 54.87], [1.88, 5.05, 53.55], [-7.19, 5.45, 53.14], [-6.63, 10.72, 51.93], [-5.29, 6.49, 52.06], [-6.0, 8.55, 50.59], [0.59, 2.07, 50.51], [-8.08, 8.02, 49.14], [-3.9, 9.21, 49.14], [-7.3, 5.99, 47.73], [1.89, 4.68, 47.73], [-5.27, 6.77, 46.32], [-6.71, 10.46, 46.32], [0.57, 2.05, 44.92], [-5.99, 8.61, 44.92], [-4.15, 9.33, 43.51], [-7.84, 7.9, 43.51], [1.89, 4.68, 42.1], [-7.3, 5.99, 42.11], [-6.58, 10.71, 40.7], [-5.4, 6.52, 40.7], [-5.99, 8.61, 39.29], [0.57, 2.05, 39.29], [-8.12, 8.22, 37.8], [-3.95, 9.34, 37.88], [-7.23, 5.95, 36.8], [1.78, 4.96, 36.33], [-5.29, 6.87, 35.25], [-6.8, 10.72, 34.74], [-8.45, 7.77, 34.84], [-5.55, 8.79, 33.73], [-7.17, 7.26, 32.58]], "largest_force_eV_per_A": 0.055}, "notes_on_the_results": {"warnings": ["MgGeAs₂'s bare levels, and so the dipole, are those of its partly filled plane, and may be far from a real surface's. So may the line-up, where the crystals hardly bond.", "The joined cell has rearranged, moving an atom of Ba in Ba₄Sb₂O by 1.9 Å and an atom of As in MgGeAs₂ by 3.4 Å, and another search could end elsewhere.", "The crystals have begun to react or mix, and the values include that. These atoms have lost at least half of their shortest bonds to their own crystal, and are bonded to the other: 2 Ba of Ba₄Sb₂O (from O to As) and 1 As of MgGeAs₂ (from Mg to Sb).", "Alone, the slab of MgGeAs₂ has rearranged, moving an atom of As by 4.2 Å. Its bare levels are that slab's, and the work is measured against it."]}, "run_times": ["structure search with the learned potential PET-MAD and D3 (233 atoms): 588 s on 16 vCPUs (AMD EPYC).", "r²SCAN+rVV10 potentials and edges of a bulk crystal in our DFT code, 2 runs (7 to 8 atoms): 6 to 7 s each on 16 vCPUs (AMD EPYC).", "HSE06 band edges of a bulk crystal in our DFT code, 2 runs (7 to 8 atoms): 7 to 21 s each on 16 vCPUs (AMD EPYC).", "r²SCAN+rVV10 relaxation of a slab in our DFT code, 3 runs (105 to 233 atoms): 185 to 1,328 s each on 16 vCPUs (Intel Xeon).", "r²SCAN+rVV10 single point of a slab in our DFT code, 3 runs (105 to 233 atoms): 107 to 645 s each on 16 vCPUs (Intel Xeon)."]}